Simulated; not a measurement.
{"material": "P4/mbm Mo₃B₂(100) on P4₂/mnm MnF₂(101)", "family": "metals on semiconductors and insulators", "design": {"substrate": "MnF2", "film": "Mo3B2", "fit": 1}, "method": "One abrupt interface between two stoichiometric slabs in vacuum, at 0 K, with the film strained to the substrate. Indices are on the axes of each space group's standard setting. Each crystal was relaxed beforehand in r²SCAN+rVV10 in VASP. The learned potential PET-MAD ranked its faces and endings, and with D3 chose the arrangement, and but for magnetic metals and some other magnets set the film's thinning and inner displacements and each slab's far face, which DFT holds as they are. r²SCAN+rVV10 in our DFT code (PAW, 480 eV, dipole correction) relaxed up to 6 Å on each side of the interface, and the same atoms of each slab alone, for up to three pairs of endings. The values are those of the pair with the highest work of separation less the cost of its two cuts, which is the potential's less what the bare slabs gain in DFT. Band edges are those of the unstrained bulk crystals in HSE06, plus any spin–orbit shift from r²SCAN in VASP, lined up by the atoms' potentials in each slab's middle, and followed to the interface along any field there.", "check_against_measurements": {"summary": "The barriers were compared with published measurements on 249 pairs, whatever face was measured and with a pair's two barriers related by its measured gap, and were 0.45 eV off for electrons and 0.53 for holes (root mean square), with the largest misses on wide gaps. Their differences between two substrates under one metal beat predicting none, though for electrons only narrowly without the gaps of over 5 eV, but those between two metals on one substrate didn't: they were 0.44 eV off against 0.38, though 70% of those measured at 0.2 eV or more had the right sign. The works were compared with those of 62 pairs, mostly from liquid drops on ceramics or glass and then raised by 28% (the median by which the solid metals' calculated surface energies exceed their liquids' measured surface tensions), and were 0.76 J/m² too high on average, most of all on nitrides, SiC and diamond, and their differences were worse than predicting none (1.04 against 0.54 J/m²). The dipole is unchecked. Where two metals' barriers were calculated to differ by 0.65 eV or more, the measured difference was typically a third of that, so a ranking of metals is the calculation's, and may not hold in real contacts. The 25 electron barriers that were calculated at 0.6 eV or less, with 1.5 eV or more for holes, were 0.5 eV too low on average. About a fifth of the library was added after this comparison: most of its magnets, ordered alloys and semimetals, every crystal of over 24 atoms, and those with Pr, Nd or a noble gas. Eleven electron barriers with those metals, seven of them Cr's, were then 0.77 eV off, or 0.43 without Cr on BN, which was 2.2 eV too low. Three more were stopped unfinished.", "properties": {"electron barrier": {"bar": "missed, with an error in a change of substrate of 0.63 eV, against a bar of 0.40 and 1.31 for predicting no change", "least_change_taken_as_resolved": "0.65 eV"}, "hole barrier": {"bar": "missed, with an error in a change of substrate of 0.80 eV, against a bar of 0.40 and 1.71 for predicting no change", "least_change_taken_as_resolved": "0.8 eV"}}, "failed": {"a barrier's change between two metals on one substrate": "an error of 0.44 eV, against a bar of 0.40 and 0.38 for predicting no change", "work of separation": "an error in a change of 1.04 J/m², against a bar of 0.45 and 0.54 for predicting no change"}}, "known_limit": "Against measurements of liquid metals on crystals with a gap, this method's works of separation did worse than predicting no change. They are those of ideal, clean faces, and can be many times the measured ones, above all on diamond, SiC and nitrides.", "warnings": ["HSE06 can miss a magnet's gap by over 1 eV. It makes those of iron(III)'s and chromium(III)'s oxides too wide, and those of manganese(II)'s compounds too narrow.", "Nothing tests how far the two crystals would react in time, or whether this interface could be grown. Other faces, endings or oxygen contents can give very different values."], "substrate": {"formula": "MnF2", "space_group": "P4_2/mnm", "lattice_lengths_A": [4.835, 4.835, 3.29], "face": "(101)", "cells_in_the_ending": 1, "outer_planes_before_relaxing": "F₂, Mn₂ at 0.8 Å, F₂ at 1.7 Å, F₂ at 2.7 Å", "on_the_relaxed_bare_face": "each element's outermost atom lies at a depth of 0.0 Å for F and 0.8 Å for Mn", "space_group_note": "The group is that without the spins. The cell was relaxed in a magnetic order of lower symmetry.", "hse06_gap_eV": 4.82, "r2scan_rvv10_gap_without_spin_orbit_coupling_eV": 2.88, "spin_orbit_coupling_included": false, "bare_ionisation_energy_eV": 7.04, "bare_electron_affinity_eV": 2.23}, "film": {"formula": "Mo3B2", "space_group": "P4/mbm", "lattice_lengths_A": [6.01, 6.01, 3.142], "face": "(100)", "cells_in_the_ending": 1, "outer_planes_before_relaxing": "Mo, B at 0.4 Å, Mo at 1.0 Å, B at 1.7 Å", "on_the_relaxed_bare_face": "each element's outermost atom lies at a depth of 0.0 Å for Mo and 0.3 Å for B", "note": "The lattice lengths are the unstrained crystal's, and the bare levels the strained film's.", "bare_work_function_eV": 4.57}, "fit": "3 cells of Mo₃B₂(100) on 2 of MnF₂(101), with [010] along [10-1], in 56.6 Å² and 144 atoms; the film is strained by +2.6% and −2.7% in the plane and +0.1% along its normal", "values": {"electron_barrier_eV": 2.11, "hole_barrier_eV": 2.71, "work_of_separation_J_per_m2": 1.31, "shortest_distance_across_A": 2.08, "interface_dipole_eV": 0.23}, "standard_errors": {}, "definitions": {"electron_barrier_eV": "The substrate's conduction edge less the Fermi level.", "hole_barrier_eV": "The Fermi level less the substrate's valence edge.", "work_of_separation_J_per_m2": "The energy to part the interface into two relaxed slabs, with the film still strained.", "shortest_distance_across_A": "The shortest distance between an atom of the substrate and one of the film.", "interface_dipole_eV": "How far joining raises the film's levels against the substrate's, from where a common vacuum level puts them."}, "search": ["the learned potential PET-MAD, with D3's dispersion, relaxed 48 placings of 3 pairs of endings, and has a work of separation of 1.24 J/m² for this one", "MnF₂ ends, before relaxing and in one cell of its face, in F₂, Mn₂ at 0.8 Å, F₂ at 1.7 Å, F₂ at 2.7 Å", "Mo₃B₂ ends, before relaxing and in one cell of its face, in Mo, B at 0.4 Å, Mo at 1.0 Å, B at 1.7 Å", "the potential has no spin, and was given Zn in place of Mn", "in the search, magnetic MnF₂ kept its bulk's structure throughout"], "other_endings": ["in the same DFT with Mo₃B₂ ending in Mo, B at 0.7 Å, Mo at 1.0 Å, Mo at 2.0 Å, which ranks 0.26 J/m² behind: electron barrier 2.16 eV, hole barrier 2.65 eV, dipole −0.63 eV and work of separation 1.33 J/m², with a bare work function of 3.76 eV for Mo₃B₂ and Mo–F nearest across (its joined cell's furthest atom, of F, moved 0.89 Å)", "in the same DFT with Mo₃B₂ ending in B, Mo at 0.4 Å, Mo at 1.3 Å, B at 1.7 Å, which ranks 0.44 J/m² behind: electron barrier 2.27 eV, hole barrier 2.55 eV, dipole +0.23 eV and work of separation 1.15 J/m², with a bare work function of 4.73 eV for Mo₃B₂ and B–F nearest across (its joined cell's furthest atom, of F, moved 1.68 Å; less sure, for a rearranged joined cell and an unsettled relaxation)"], "bonding": "shortest distance across 2.08 Å (Mo–F, the film's atom first); contacts within 1.17 times their covalent radii and 0.7 Å of both atoms' shortest: Mo–F 7.1 per nm² at 2.08–2.22 Å, B–Mn 1.8 per nm² at 2.53 Å, Mo–Mn 3.5 per nm² at 2.93–3.22 Å", "magnetism": ["bulk MnF₂ is antiferromagnetic, with 4.6 µB on Mn, which came lowest from 7 collinear starts in VASP's r²SCAN before it was relaxed, by 15 meV for each magnetic atom; longer and non-collinear orders weren't tried, and the real crystal's may differ", "in our DFT code's spheres, which differ from VASP's, its magnetic atoms nearest the interface have 4.0 to 4.1 µB on Mn, against 4.1 µB on Mn at the bare face; inside the slab they have 4.2 µB on Mn", "MnF₂'s cells are counted as magnetic ones, and its slab's moments needn't cancel", "with spins started as in the bulk, the joined cell has 0.2 µB, and its parts 0.0"], "moments_of_the_structures_atoms_bohr_magnetons": [0.0, -0.0, 4.17, -4.17, -0.03, 0.03, -0.03, 0.03, 4.2, -4.2, -0.03, 0.03, -0.03, 0.03, 4.2, -4.2, -0.03, 0.03, -0.03, 0.03, 4.2, -4.2, -0.03, 0.03, -0.03, 0.03, 4.2, -4.2, -0.03, 0.04, -0.04, 0.02, 4.13, -4.17, -0.01, 0.04, -0.03, 0.02, 4.01, -4.01, 0.0, 0.01, 0.0, -0.0, 4.17, -4.17, -0.03, 0.03, -0.03, 0.03, 4.2, -4.2, -0.03, 0.03, -0.03, 0.03, 4.2, -4.2, -0.03, 0.03, -0.03, 0.03, 4.2, -4.2, -0.03, 0.03, -0.03, 0.03, 4.2, -4.2, -0.03, 0.03, -0.02, 0.03, 4.15, -4.16, -0.03, 0.01, -0.03, 0.01, 4.12, -4.05, 0.01, -0.01, 0.0, 0.0, 0.01, 0.0, 0.0, 0.0, -0.0, -0.0, 0.0, 0.0, 0.0, 0.0, 0.01, 0.0, -0.01, 0.01, 0.0, 0.02, -0.01, -0.09, 0.0, 0.0, 0.0, 0.0, 0.0, 0.0, -0.0, -0.0, 0.0, 0.0, 0.0, 0.0, 0.01, 0.0, 0.0, -0.0, 0.0, 0.1, 0.0, -0.06, 0.0, 0.0, 0.01, -0.0, 0.0, 0.0, -0.0, 0.0, 0.0, 0.0, -0.0, 0.0, 0.0, -0.0, -0.0, 0.0, 0.0, -0.01, -0.0, 0.02], "structure": {"cell_A": [[0.0, 5.848, 0.0], [-9.671, 0.0, 0.0], [0.0, 0.0, 44.8]], "symbols": "F F Mn Mn F F F F Mn Mn F F F F Mn Mn F F F F Mn Mn F F F F Mn Mn F F F F Mn Mn F F F F Mn Mn F F F F Mn Mn F F F F Mn Mn F F F F Mn Mn F F F F Mn Mn F F F F Mn Mn F F F F Mn Mn F F F F Mn Mn F F Mo B Mo B Mo Mo B Mo B Mo Mo B Mo B Mo Mo B Mo B Mo Mo B Mo B Mo Mo B Mo B Mo Mo B Mo B Mo Mo B Mo B Mo Mo B Mo B Mo Mo B Mo B Mo Mo B Mo B Mo Mo B Mo B Mo", "substrate_atoms": 84, "positions_from_the_learned_potential_A": [[-3.37, 4.04, 7.12], [-3.89, 1.11, 7.12], [-0.0, 5.25, 7.94], [-2.42, 2.33, 7.94], [-1.47, 0.62, 8.77], [-0.95, 3.55, 8.77], [-3.37, 2.19, 9.84], [-3.89, 5.11, 9.84], [-0.0, 3.4, 10.66], [-2.42, 0.48, 10.66], [-1.47, 4.62, 11.49], [-0.95, 1.69, 11.49], [-3.37, 0.34, 12.56], [-3.89, 3.26, 12.56], [0.0, 1.55, 13.38], [-2.42, 4.48, 13.38], [-1.47, 2.77, 14.21], [-0.95, 5.69, 14.21], [-3.37, 4.34, 15.27], [-3.89, 1.41, 15.27], [0.0, 5.55, 16.1], [-2.42, 2.63, 16.1], [-1.47, 0.92, 16.93], [-0.95, 3.84, 16.93], [-3.37, 2.49, 17.99], [-3.89, 5.41, 17.99], [0.0, 3.7, 18.82], [-2.42, 0.78, 18.82], [-1.47, 4.92, 19.65], [-0.95, 1.99, 19.65], [-3.37, 0.64, 20.71], [-3.89, 3.56, 20.71], [0.0, 1.85, 21.54], [-2.42, 4.77, 21.54], [-1.47, 3.07, 22.37], [-0.95, 0.14, 22.37], [-3.37, 4.63, 23.43], [-3.89, 1.71, 23.43], [-4.84, -0.0, 24.26], [-2.42, 2.92, 24.26], [-1.47, 1.22, 25.09], [-0.95, 4.14, 25.09], [-8.2, 4.04, 7.12], [-8.72, 1.11, 7.12], [-4.84, 5.25, 7.94], [-7.25, 2.33, 7.94], [-6.31, 0.62, 8.77], [-5.78, 3.55, 8.77], [-8.2, 2.19, 9.84], [-8.72, 5.11, 9.84], [-4.84, 3.4, 10.66], [-7.25, 0.48, 10.66], [-6.31, 4.62, 11.49], [-5.78, 1.69, 11.49], [-8.2, 0.34, 12.56], [-8.72, 3.26, 12.56], [-4.84, 1.55, 13.38], [-7.25, 4.48, 13.38], [-6.31, 2.77, 14.21], [-5.78, 5.69, 14.21], [-8.2, 4.34, 15.27], [-8.72, 1.41, 15.27], [-4.84, 5.55, 16.1], [-7.25, 2.63, 16.1], [-6.31, 0.92, 16.93], [-5.78, 3.84, 16.93], [-8.2, 2.49, 17.99], [-8.72, 5.41, 17.99], [-4.84, 3.7, 18.82], [-7.25, 0.78, 18.82], [-6.31, 4.92, 19.65], [-5.78, 1.99, 19.65], [-8.2, 0.64, 20.71], [-8.72, 3.56, 20.71], [-4.84, 1.85, 21.54], [-7.25, 4.77, 21.54], [-6.31, 3.07, 22.37], [-5.78, 0.14, 22.37], [-8.2, 4.63, 23.43], [-8.72, 1.71, 23.43], [0.0, 0.0, 24.26], [-7.25, 2.92, 24.26], [-6.31, 1.22, 25.09], [-5.78, 4.14, 25.09], [-5.38, 4.63, 37.68], [-3.77, 3.12, 37.33], [-3.77, 0.81, 36.94], [-3.77, 4.42, 36.12], [-5.38, 2.7, 35.74], [-5.38, 5.67, 34.93], [-3.77, 1.46, 34.52], [-3.77, 3.73, 33.81], [-3.77, 0.15, 33.19], [-5.38, 1.82, 32.8], [-5.38, 4.75, 31.9], [-3.77, 3.08, 31.48], [-3.77, 0.81, 30.86], [-3.77, 4.38, 30.15], [-5.38, 2.74, 29.77], [-5.38, 5.63, 28.95], [-3.79, 1.48, 28.55], [-3.77, 3.69, 27.73], [-3.8, 0.16, 27.31], [-5.43, 1.68, 26.96], [-8.61, 4.63, 37.68], [-7.0, 3.12, 37.33], [-6.99, 0.81, 36.94], [-7.0, 4.42, 36.12], [-8.61, 2.7, 35.74], [-8.61, 5.67, 34.93], [-7.0, 1.46, 34.52], [-7.0, 3.73, 33.81], [-7.0, 0.15, 33.19], [-8.61, 1.82, 32.8], [-8.61, 4.75, 31.91], [-7.0, 3.08, 31.49], [-7.0, 0.81, 30.88], [-6.99, 4.38, 30.17], [-8.61, 2.76, 29.75], [-8.61, 5.62, 29.0], [-6.99, 1.5, 28.6], [-6.98, 3.74, 27.75], [-7.03, 0.17, 27.45], [-8.58, 1.69, 27.0], [-2.16, 4.63, 37.68], [-0.55, 3.12, 37.33], [-0.55, 0.81, 36.94], [-0.55, 4.42, 36.12], [-2.16, 2.7, 35.74], [-2.16, 5.67, 34.93], [-0.55, 1.46, 34.52], [-0.55, 3.73, 33.81], [-0.55, 0.15, 33.19], [-2.16, 1.82, 32.8], [-2.16, 4.75, 31.89], [-0.55, 3.08, 31.49], [-0.55, 0.81, 30.87], [-0.56, 4.38, 30.15], [-2.16, 2.74, 29.76], [-2.17, 5.63, 28.94], [-0.54, 1.51, 28.57], [-0.58, 3.74, 27.7], [-0.49, 0.17, 27.42], [-2.15, 1.66, 26.98]], "relaxed_positions_A": [[-3.37, 4.04, 7.12], [-3.89, 1.11, 7.12], [0.0, 5.25, 7.94], [-2.42, 2.33, 7.94], [-1.47, 0.62, 8.77], [-0.95, 3.55, 8.77], [-3.37, 2.19, 9.84], [-3.89, 5.11, 9.84], [0.0, 3.4, 10.66], [-2.42, 0.48, 10.66], [-1.47, 4.62, 11.49], [-0.95, 1.69, 11.49], [-3.37, 0.34, 12.56], [-3.89, 3.26, 12.56], [0.0, 1.55, 13.38], [-2.42, 4.48, 13.38], [-1.47, 2.77, 14.21], [-0.95, 5.69, 14.21], [-3.37, 4.34, 15.27], [-3.89, 1.41, 15.27], [0.0, 5.55, 16.1], [-2.42, 2.63, 16.1], [-1.47, 0.92, 16.93], [-0.95, 3.84, 16.93], [-3.37, 2.49, 17.99], [-3.89, 5.41, 17.99], [0.0, 3.7, 18.82], [-2.42, 0.78, 18.82], [-1.47, 4.92, 19.65], [-0.95, 1.99, 19.65], [-3.34, 0.62, 20.69], [-3.93, 3.56, 20.77], [-0.02, 1.88, 21.54], [-2.36, 4.77, 21.49], [-1.45, 3.07, 22.37], [-0.67, 0.1, 22.34], [-2.81, 4.96, 23.51], [-3.82, 1.7, 23.22], [-4.41, 0.02, 24.41], [-2.83, 3.08, 24.3], [-1.76, 1.25, 24.58], [-0.86, 3.72, 25.04], [-8.2, 4.04, 7.12], [-8.72, 1.11, 7.12], [-4.84, 5.25, 7.94], [-7.25, 2.33, 7.94], [-6.31, 0.62, 8.77], [-5.78, 3.55, 8.77], [-8.2, 2.19, 9.84], [-8.72, 5.11, 9.84], [-4.84, 3.4, 10.66], [-7.25, 0.48, 10.66], [-6.31, 4.62, 11.49], [-5.78, 1.69, 11.49], [-8.2, 0.34, 12.56], [-8.72, 3.26, 12.56], [-4.84, 1.55, 13.38], [-7.25, 4.48, 13.38], [-6.31, 2.77, 14.21], [-5.78, 5.69, 14.21], [-8.2, 4.34, 15.27], [-8.72, 1.41, 15.27], [-4.84, 5.55, 16.1], [-7.25, 2.63, 16.1], [-6.31, 0.92, 16.93], [-5.78, 3.84, 16.93], [-8.2, 2.49, 17.99], [-8.72, 5.41, 17.99], [-4.84, 3.7, 18.82], [-7.25, 0.78, 18.82], [-6.31, 4.92, 19.65], [-5.78, 1.99, 19.65], [-8.14, 0.71, 20.78], [-8.78, 3.62, 20.75], [-4.97, 1.78, 21.54], [-7.23, 4.77, 21.6], [-6.6, 2.89, 22.34], [-5.62, -0.05, 22.33], [-8.19, 4.64, 23.58], [-8.75, 1.55, 24.47], [-0.23, -0.27, 24.39], [-6.99, 3.21, 24.46], [-5.99, 1.32, 24.55], [-5.06, 3.95, 24.28], [-5.52, 4.41, 37.3], [-3.9, 2.9, 36.95], [-3.9, 0.6, 36.55], [-3.9, 4.2, 35.73], [-5.52, 2.48, 35.35], [-5.52, 5.45, 34.54], [-3.91, 1.24, 34.13], [-3.91, 3.52, 33.43], [-3.9, -0.06, 32.8], [-5.52, 1.61, 32.41], [-5.51, 4.55, 31.53], [-3.9, 2.85, 31.1], [-3.9, 0.59, 30.46], [-3.9, 4.17, 29.78], [-5.51, 2.54, 29.39], [-5.51, 5.4, 28.56], [-3.93, 1.25, 28.15], [-3.88, 3.5, 27.31], [-3.93, -0.07, 26.89], [-5.59, 1.53, 26.58], [-8.74, 4.41, 37.3], [-7.13, 2.9, 36.95], [-7.13, 0.6, 36.55], [-7.13, 4.2, 35.73], [-8.74, 2.48, 35.35], [-8.74, 5.45, 34.54], [-7.13, 1.24, 34.13], [-7.13, 3.52, 33.43], [-7.13, -0.06, 32.8], [-8.74, 1.61, 32.41], [-8.75, 4.54, 31.53], [-7.13, 2.85, 31.11], [-7.13, 0.59, 30.48], [-7.12, 4.17, 29.8], [-8.75, 2.54, 29.36], [-8.74, 5.4, 28.6], [-7.13, 1.26, 28.21], [-7.13, 3.54, 27.37], [-7.15, -0.06, 26.98], [-8.67, 1.51, 26.58], [-2.29, 4.41, 37.3], [-0.68, 2.9, 36.95], [-0.68, 0.6, 36.55], [-0.68, 4.2, 35.73], [-2.29, 2.48, 35.35], [-2.29, 5.45, 34.54], [-0.68, 1.24, 34.13], [-0.68, 3.52, 33.43], [-0.68, -0.06, 32.8], [-2.29, 1.61, 32.41], [-2.29, 4.54, 31.52], [-0.69, 2.85, 31.09], [-0.69, 0.6, 30.46], [-0.69, 4.16, 29.76], [-2.29, 2.54, 29.34], [-2.29, 5.39, 28.56], [-0.66, 1.29, 28.14], [-0.69, 3.59, 27.25], [-0.62, -0.04, 26.97], [-2.3, 1.44, 26.58]], "largest_force_eV_per_A": 0.069}, "run_times": ["structure search with the learned potential PET-MAD and D3 (144 atoms): 203 s on 16 vCPUs (Intel Xeon).", "r²SCAN+rVV10 potentials and edges of a bulk crystal in our DFT code (6 atoms): 6 s on 16 vCPUs (AMD EPYC).", "HSE06 band edges of a bulk crystal in our DFT code (6 atoms): 20 s on 16 vCPUs (Intel Xeon).", "r²SCAN+rVV10 relaxation of a slab in our DFT code, 3 runs (144 atoms): 3,756 to 4,313 s each on 16 vCPUs (AMD EPYC).", "r²SCAN+rVV10 relaxation of a slab in our DFT code, 8 runs (60 to 144 atoms): 46 to 3,620 s each on 16 vCPUs (AMD EPYC, Intel Xeon).", "r²SCAN+rVV10 single point of a slab in our DFT code, 3 runs (144 atoms): 390 to 450 s each on 60 vCPUs (Intel Xeon).", "r²SCAN+rVV10 single point of a slab in our DFT code, 4 runs (60 to 84 atoms): 31 to 210 s each on 16 vCPUs (AMD EPYC)."]}